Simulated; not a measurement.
{"series": "The size of Te on a site of O in crystals with a gap, at the charge +1", "what_changes": "the host", "about": "These values are gathered from the members' own records, and the series may have further members that aren't given here. A pair of members is compared in the methods that have both. The methods disagree on it if two put it in opposite orders, each by more than any stated margin, and it's otherwise too close to tell if one is within that margin. Signs are counted likewise. A percentage is null where the mean size is within the margin. Agreement between methods doesn't show that they're right.", "quantities": [{"quantity": "the relaxation volume with the Fermi level tied to the conduction band's edge, in Å³", "methods_and_checks": ["Plane-wave PAW DFT, from supercells' stresses, with each method on its own lattice. Against measurements, and as a share of their mean size, HSE06 missed the volumes of 12 dopants in Si, Ge, GaAs and diamond by 20% on average, the pressure shifts of 16 levels in Si, Ge, GaAs and InP by 19%, and the traceless dipoles of 6 defects in Si and diamond by 26%, with every clear sign right. Most of those levels' shifts are largely the band's own. No other host was checked, and so no oxide or nitride."], "members": [{"member": "wurtzite ZnO", "HSE06": 25.1, "DD-r²SCAN": 24.5, "r²SCAN": 23.9}, {"member": "α-quartz", "note": "This volume may depend on the supercell."}]}]}